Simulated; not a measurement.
{"formula": "Nb2TeSe8", "space_group": "I422", "property": "orbital make-up of the electronic states", "method": {"name": "r²SCAN+rVV10, with Löwdin's projections of the states", "program": "our DFT code", "known_error": "In our tests on 61 crystals, our DFT code and VASP agreed within 0.05 eV on a centre and 1 point on a share nine times in ten, but another choice of orbitals often changes a share by 10 to 60% of itself, and typically moves a centre by 0.1 eV, or by 0.3 for an early metal's d and 0.7 for a metal's p."}, "notes": ["Our DFT code projects the states on free atoms' orbitals, made orthogonal by Löwdin's method, and our own script averages over energy, so counts and shares are approximate.", "A shell's centre is the mean energy of the middle 80% of its filled states, over all its element's atoms, and its marks are the means around their 10% and 90% points. Its count includes its share of the bonds, so a formally empty shell has one too.", "Energies are from the Fermi level, and states are counted down to −17 eV. A shell may have gaps between its marks, so its centre is a mean and needn't be a level. Weight in a distant band can pull a mark far out, and the centre too.", "Densities of states are of both spins, and are converged to about 5%, except beside narrow peaks and in dips. Those at the Fermi level are averaged over about 0.1 eV, so beside a steep edge they take in its tail.", "The rest of the states lies in shells that aren't named, such as most elements' outer s, or in no orbital, as between the atoms. Most metals' empty p shells aren't projected on, so their neighbours' counts and shares take in part of that weight.", "These states are calculated without spin–orbit coupling, which would split Se 4p and Te 5p."], "caution": "The crystal's structure or ground state is in some doubt; see the notes after the results.", "values": {"filled_shells": {"Nb 4d": {"electrons_per_atom": 4.1, "centre_eV": null, "lower_mark_eV": null, "upper_mark_eV": -1.1}, "Te 5s": {"electrons_per_atom": 1.9, "centre_eV": -10.87, "lower_mark_eV": -12.9, "upper_mark_eV": -7.7}, "Te 5p": {"electrons_per_atom": 4.1, "centre_eV": -2.34, "lower_mark_eV": -6.1, "upper_mark_eV": -0.4}, "Se 4p": {"electrons_per_atom": 4.2, "centre_eV": -3.43, "lower_mark_eV": -6.0, "upper_mark_eV": -1.3}}, "states_at_the_fermi_level_per_eV_per_atom": 0.11, "mean_states_per_eV_per_atom_in_ranges_from_the_fermi_level": {"−1.5 to 0 eV": 0.44, "−0.3 to 0 eV": 0.29, "0 to 0.3 eV": 0.11, "0 to 1.5 eV": 0.24}, "shares_at_the_fermi_level_percent": {"Se 4p": 44, "Nb 4d": 40, "Te 5p": 12, "the rest": 3}, "states_at_the_fermi_level_per_eV_per_atom_of_its_element": {"Nb 4d": 0.24, "Te 5s": 0.001, "Te 5p": 0.14, "Se 4p": 0.065}}, "structure": {"cell": {"a": 9.5, "c": 12.805}, "sites": [["Nb", "4c", 0, 0.5, 0], ["Nb", "4d", 0, 0.5, 0.25], ["Te", "4e", 0, 0, 0.1062], ["Se", "16k", 0.0463, 0.2824, 0.369], ["Se", "16k", 0.1214, 0.3101, 0.8811]], "relaxed_in": "r²SCAN+rVV10", "starting_structure": "a guess, made by putting other elements into another crystal's structure, and relaxing or resizing it with learned potentials"}, "ground_state": {"method": "r²SCAN+rVV10", "program": "our DFT code", "energy_above_hull_meV_per_atom": 3, "magnetic_order": "none"}, "notes_on_the_results": {"notes": ["Part of Nb 4d lies far down, among the s bands, which pull its lower mark down to −9.5 eV, and can pull its centre too, which comes out at −3.25 eV, so neither is given as a value.", "Within 1.5 eV of the Fermi level the density of states, per eV and atom and averaged over about 0.1 eV, is highest (0.73) at the lower end of that range. Within 1.5 eV of the Fermi level it is lowest (0.082) at +0.05 eV.", "The remaining notes are on the crystal's structure and ground state.", "The ground state's bands, in r²SCAN+rVV10, touch or overlap only slightly, and that functional can close a real gap.", "Spin–orbit coupling takes the ground state's density of states at the Fermi level from 0.11 to 0.14 per eV per atom."]}, "run_times": {"this_property": ["Our DFT code, r²SCAN+rVV10 single point with density of states (22 atoms, 6×6×6 k-mesh, 10×10×10 k-mesh for the density of states): 2.7 min on 16 vCPUs (AMD EPYC)."]}}